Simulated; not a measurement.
{"series": "Ions by the loss of NMe2 from TiCp(NMe2)ₙ, in the gas", "what_changes": "the number of NMe2 ligands, n", "about": "These values are gathered from the members' own records, and the series may have further members that aren't given here. A pair of members is compared in the methods that have both. The methods disagree on it if two put it in opposite orders, each by more than any stated margin, and it's otherwise too close to tell if one is within that margin. Signs are counted likewise. A percentage is null where the mean size is within the margin. Agreement between methods doesn't show that they're right.", "quantities": [{"quantity": "the threshold at 0 K of dissociative attachment, with the electron on what is lost, in eV", "methods_and_checks": ["A threshold is the least energy that an electron has to bring for the parts at rest, with no barrier or resonance calculated, and a negative one means that the step gives out energy. Single points in PySCF, in a triple-zeta basis with diffuse functions (quadruple zeta for CCSD(T)), on ωB97X-D3(BJ) structures, with a shared spin–orbit shift and, unless the value is vertical, zero-point energy. A member may never have been made. Each ion has the lowest form that any start reached. Other isomers weren't searched for, and may lie lower. Thresholds of attachment aren't checked against measurements."], "members": [{"member": "e⁻ + TiCp(NMe2) → TiCp + NMe2⁻", "note": "The doublet of TiCp lies too close to its quartet to be sure of its spin.", "ωB97M-V": 3.21, "PBE0-D3(BJ)": 3.17, "r²SCAN-D4": 3.2, "B2GP-PLYP-D3(BJ)": 3.24, "CCSD(T)": 3.33}, {"member": "e⁻ + TiCp(NMe2)3 → TiCp(NMe2)2 + NMe2⁻", "ωB97M-V": 2.14, "PBE0-D3(BJ)": 2.22, "r²SCAN-D4": 2.36, "B2GP-PLYP-D3(BJ)": 2.62}], "agreement": {"margin": 0.05, "all methods": {"on_each_member's_sign": {"agree": 2, "disagree": 0}, "on_each_pair's_order": {"agree": 1, "disagree": 0}}, "PBE0-D3(BJ) against ωB97M-V": {"on_each_member's_sign": {"agree": 2, "disagree": 0}, "on_each_pair's_order": {"agree": 1, "disagree": 0}, "mean_difference": 0.02, "mean_absolute_difference_as_percent_of_the_mean_size": 2.2, "mean_absolute_difference_in_changes_between_members_as_percent_of_their_mean_size": 11.2}, "r²SCAN-D4 against ωB97M-V": {"on_each_member's_sign": {"agree": 2, "disagree": 0}, "on_each_pair's_order": {"agree": 1, "disagree": 0}, "mean_difference": 0.105, "mean_absolute_difference_as_percent_of_the_mean_size": 4.3, "mean_absolute_difference_in_changes_between_members_as_percent_of_their_mean_size": 21.5}, "B2GP-PLYP-D3(BJ) against ωB97M-V": {"on_each_member's_sign": {"agree": 2, "disagree": 0}, "on_each_pair's_order": {"agree": 1, "disagree": 0}, "mean_difference": 0.255, "mean_absolute_difference_as_percent_of_the_mean_size": 9.5, "mean_absolute_difference_in_changes_between_members_as_percent_of_their_mean_size": 42.1}}}]}